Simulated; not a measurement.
{"property": "segregation of a dopant, solute or vacancy to a planar fault", "host": "Al", "host_structure": "fcc", "fault": "top of the slip by 1/6[1 1 -2] on (1 1 1)", "guest": "Ru on a site of Al", "series": ["Guests on sites of Al at the top of the slip by 1/6[1 1 -2] on (1 1 1) in fcc Al"], "definition": "A segregation energy is that of the cell with the guest at a site, less that with it at the reference, 10.4 Å from the fault's middle. A negative one means that the fault binds the guest. The crystal has slipped by 0.62 of the vector, where its energy is highest, so a negative one lowers the barrier to slip.", "method": "r²SCAN, with plane waves and PAW, in a fixed periodic cell of 120 sites, in which the faults lie 23 Å apart and the guest 9.8 Å from its images. The learned potential PET-MAD, which knows no charge, relaxed 15 starts, with the guest or its neighbours pushed off each site. r²SCAN relaxed every atom, from each ideal site, keeping each start's symmetry, with each atomic plane's centre held sideways. The plane waves faded out smoothly about a cutoff of 450 eV, with Gaussian smearing of 0.2 eV, and energies are taken to zero width. It was relaxed on 4×4×2 k-points, and its energy is on 10×10×3. The DFT code's search for lower electronic states ran on each final structure, on the coarser mesh, and included magnetic ones. PBEsol and RPBE repeated the main sites as single points on r²SCAN's structures, at 360 and 360 eV. The structures were scaled by 1.005 for PBEsol and 1.018 for RPBE, which brings the pure host to that functional's own volume. There is no spin–orbit coupling, and no vibration or temperature. Neighbours are listed out to 3.45 Å, or to 1.22 times the nearest one's distance if that is more.", "known_errors": "These segregation energies haven't been checked against measurements. Wider or longer cells, or denser k-meshes, moved the energies of ten substitutional solutes in nonmagnetic elemental metals by 0.005 eV (5%) on average, and at most by 0.02. Larger cells weren't tried in compounds. A search with three times the starts and no symmetry changed one of 13 cases drawn at random, none of them an interstitial, by over 0.01 eV. That was Ni in TiN, by 0.06, which can leave its site in several directions. A metal's expansion is an estimate, corrected by the finer mesh's stress and a guessed stiffness, and can differ by 0.05 Å from its relaxed structure's.", "segregation_energy_on_the_site_nearest_the_fault's_middle_eV": {"r2SCAN": 0.117, "PBEsol": 0.14, "RPBE": 0.139}, "agreement": "The methods agree on the sign. They span 0.023, or 17% of their mean size.", "lowest_site_near_the_fault": {"height_ang": -5.82, "segregation_energy_eV": {"r2SCAN": -0.058, "PBEsol": -0.053, "RPBE": -0.052}}, "sites": [{"height_ang": -1.19, "segregation_energy_eV": {"r2SCAN": 0.117, "PBEsol": 0.14, "RPBE": 0.139}, "r2SCAN": {"without_the_guest": {"neighbours_ang": "2 Al at 2.783, 6 Al at 2.825, 3 Al at 2.832, 1 Al at 3.283"}, "neighbours_ang": "3 Al at 2.651, 2 Al at 2.715, 2 Al at 2.730, 2 Al at 2.737, 2 Al at 2.784, 1 Al at 3.427", "move_off_the_site_ang": 0.15, "segregation_on_the_coarser_mesh_eV": 0.128}}, {"height_ang": -3.51, "segregation_energy_eV": {"r2SCAN": 0.083, "PBEsol": 0.102, "RPBE": 0.102}, "r2SCAN": {"without_the_guest": {"neighbours_ang": "9 Al at 2.824, 3 Al at 2.832"}, "neighbours_ang": "4 Al at 2.727, 1 Al at 2.738, 2 Al at 2.749, 1 Al at 2.754, 4 Al at 2.775", "move_off_the_site_ang": 0.03, "segregation_on_the_coarser_mesh_eV": 0.091}}, {"height_ang": -5.82, "segregation_energy_eV": {"r2SCAN": -0.058, "PBEsol": -0.053, "RPBE": -0.052}, "r2SCAN": {"without_the_guest": {"neighbours_ang": "12 Al at 2.825"}, "neighbours_ang": "1 Al at 2.726, 2 Al at 2.732, 4 Al at 2.747, 5 Al at 2.755", "move_off_the_site_ang": 0.02, "segregation_on_the_coarser_mesh_eV": -0.069}}, {"height_ang": -8.12, "segregation_energy_eV": {"r2SCAN": -0.019}, "r2SCAN": {"without_the_guest": {"neighbours_ang": "12 Al at 2.826"}, "neighbours_ang": "4 Al at 2.741, 4 Al at 2.748, 4 Al at 2.752", "move_off_the_site_ang": 0.0, "segregation_on_the_coarser_mesh_eV": -0.02}}, {"height_ang": -10.43, "role": "the reference", "stands_at_eV": 0.0, "r2SCAN": {"without_the_guest": {"neighbours_ang": "12 Al at 2.826"}, "neighbours_ang": "3 Al at 2.739, 4 Al at 2.749, 5 Al at 2.753", "move_off_the_site_ang": 0.01}}], "change_in_the_fault's_energy_for_each_percent_of_those_sites_mJ_per_m2": {"about": "It's an estimate for dilute guests spread at random, with no segregation. One part sums the energies on the 6 atomic planes of Al nearest the fault, and is uncertain by about 2.6, from the reference alone. The other is from the fault's own stress, as each per cent changes the lattice by −0.154%, taken as alike along all axes.", "r2SCAN": 6.7, "its_parts": {"from_the_sites": 6.6, "from_the_lattice": 0.1}}, "relaxation_volume_at_the_reference_from_the_cell's_pressure_r2SCAN_ang3": -7.4, "clean_fault_r2SCAN": {"energy_mJ_per_m2": 218, "expansion_along_the_normal_ang": 0.09, "volume_for_each_site_ang3": 16.02}, "perfect_crystal_r2SCAN": {"space_group": "Fm-3m (225)", "unstrained_cell_to_which_the_indices_refer": {"a_ang": 3.995, "b_ang": 3.995, "c_ang": 3.995, "alpha": 90.0, "beta": 90.0, "gamma": 90.0}, "bulk_modulus_at_fixed_shape_and_sites_GPa": 92}, "structures_r2SCAN": {"about": "The atoms are those nearest the guest, in Å from it, with z along the fault's normal.", "cell_ang": [[8.475, -4.893, 0.0], [0.0, 9.786, 0.0], [-0.537, 1.321, 23.177]], "at_a_height_of_-1.19_ang": ["Ru 0.000 0.000 0.000", "Al -1.392 -0.803 -2.109", "Al 1.374 -0.797 -2.122", "Al -0.003 1.589 -2.123", "Al 1.355 2.345 0.174", "Al 2.709 0.000 0.174", "Al -2.724 0.017 0.170", "Al -1.348 -2.369 0.169", "Al -0.528 1.267 2.368", "Al 0.834 -1.091 2.369", "Al 1.365 -2.425 0.088", "Al -1.417 2.395 0.087", "Al -1.982 -1.145 2.550", "Al 2.322 1.340 2.570", "Al 2.867 1.655 -2.149", "Al -0.016 -3.327 -2.180", "Al -2.888 1.650 -2.180", "Al -0.560 -3.589 2.522", "Al -3.389 1.310 2.520", "Al 0.877 3.757 2.509", "Al 3.691 -1.120 2.509", "Al 1.408 0.813 -4.432", "Al -1.421 0.810 -4.434", "Al -0.010 -1.635 -4.434", "Al 4.187 -0.795 -2.136", "Al -2.801 -3.242 -2.129", "Al -1.428 4.041 -2.156", "Al 2.786 -3.259 -2.155", "Al -0.540 -0.312 4.769", "Al 2.258 -3.550 2.479"], "at_the_reference": ["Ru 0.000 0.000 0.000", "Al -1.374 0.796 2.231", "Al 0.003 -1.587 2.232", "Al 1.378 0.795 2.230", "Al -1.373 -0.791 -2.243", "Al 1.377 -0.792 -2.243", "Al -1.375 -2.382 -0.005", "Al 0.002 1.589 -2.244", "Al -2.751 0.002 -0.005", "Al 1.379 -2.381 -0.005", "Al -1.374 2.386 -0.006", "Al 1.379 2.385 -0.006", "Al 2.755 0.002 -0.006", "Al -2.863 -1.652 2.296", "Al 2.867 -1.653 2.297", "Al 0.002 3.310 2.297", "Al 0.003 -3.306 -2.310", "Al -2.862 1.656 -2.311", "Al 2.866 1.655 -2.309", "Al -1.408 -0.813 4.559", "Al 0.002 1.630 4.560", "Al 1.413 -0.814 4.559", "Al 1.413 -4.037 2.280", "Al -4.202 0.800 2.280", "Al -2.791 3.243 2.279", "Al 1.411 0.816 -4.568", "Al 2.795 3.244 2.278", "Al 0.002 -1.625 -4.569", "Al -1.407 0.817 -4.568", "Al -2.791 -3.240 -2.291"]}, "run_times": ["r²SCAN relaxation of the perfect crystal, in the DFT code (1 atoms): 9 s on 8 vCPUs (AMD EPYC).", "r²SCAN single points of the perfect crystal, in the DFT code (10 atoms): 59 s on 8 vCPUs (AMD EPYC).", "r²SCAN relaxations and single points along a slip, in the DFT code, 2 runs (10 atoms): 62 to 598 s each on 16 vCPUs (AMD EPYC).", "a search of a guest's sites and forms on the learned potential PET-MAD (120 atoms): 55 s on 16 vCPUs (AMD EPYC).", "r²SCAN runs of the wide cell without a guest, in the DFT code, 2 runs (120 atoms): 200 to 208 s each on 16 vCPUs (AMD EPYC, Intel Xeon 6975P-C).", "r²SCAN relaxation and single point of a guest at one site, in the DFT code, 4 runs (120 atoms): 36 to 43 s each on one H100.", "r²SCAN relaxation and single point of a guest at one site, in the DFT code (120 atoms): 831 s on 32 vCPUs (AMD EPYC 9755).", "PBEsol search for the perfect crystal's volume, in the DFT code (1 atoms): 4 s on 8 vCPUs (AMD EPYC).", "PBEsol single points on r²SCAN's structures, in the DFT code, 4 runs (120 atoms): 479 to 570 s each on 16 vCPUs (AMD EPYC 9755, Intel Xeon, Intel Xeon 6975P-C).", "RPBE search for the perfect crystal's volume, in the DFT code (1 atoms): 5 s on 8 vCPUs (AMD EPYC).", "RPBE single points on r²SCAN's structures, in the DFT code, 4 runs (120 atoms): 484 to 853 s each on 16 vCPUs (AMD EPYC 9755, Intel Xeon, Intel Xeon Platinum 8488C)."]}